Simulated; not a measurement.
{"property": "how strain changes a point defect's energies", "host": "silicon", "formula": "Si", "defect": "Al on a site of Si paired with an interstitial Fe", "symbol": "Al_Si–Fe_i", "method": "Plane-wave PAW DFT, in a supercell of 256 sites with one k-point away from Γ, Gaussian smearing of 0.01 eV and no symmetry, at 0 K and without vibrations, dispersion or spin–orbit coupling. Each charge starts from its own lowest site, structure and spin, which a search of many sites, rebonded shapes and random moves had found in r²SCAN and HSE06, without strain and with an older build. HSE06 relaxed the atoms to 0.005 eV/Å without strain, and to 0.01 at each strain of the series. DD-r²SCAN and r²SCAN each moved the atoms again, without strain. Each method has its own lattice and elastic constants, and its cutoff's middle is 390 eV in HSE06, 570 eV in DD-r²SCAN and 570 eV in r²SCAN. DD-r²SCAN is a dielectric-dependent global hybrid on r²SCAN, whose 8.5% of exact exchange is the inverse of r²SCAN's optical permittivity. G₀W₀ gives only the slope of the host's gap, on r²SCAN's orbitals and lattice and among 6×6×6 k-points, and warned that its gap or screening isn't converged. Each relaxed cell was searched for lower electronic states, with an open shell's net spin held. A strained one starts from the unstrained structure and magnetic order, so another form may come lower under strain. Dipoles come from the stress less the perfect supercell's, averaged over the defect's own symmetry. Charged formation energies have Kumagai and Oba's correction, with r²SCAN's static permittivity and its slope in the strain. Their dipoles take the band edge's own slope, in place of the program's estimated offset.", "known_error": "Against measurements, and as a share of their mean size, HSE06 missed the volumes of 12 dopants in Si, Ge, GaAs and diamond by 20% on average, the pressure shifts of 16 levels in Si, Ge, GaAs and InP by 19%, and the traceless dipoles of 6 defects in Si and diamond by 26%, with every clear sign right. Most of those levels' shifts are largely the band's own. No other host was checked, and so no oxide or nitride.", "definitions": "Strain and stress are positive in tension. The conventional cell's a lies along x and its b in the plane of x and y, and tensors are listed as xx, yy, zz, yz, xz and xy. The elastic dipole is minus the formation energy's slope in the strain, with the atoms' chemical potentials fixed. The relaxation volume is that energy's slope in the pressure, where 1 Å³ is 6.24 meV/GPa. It's the crystal's change of volume at a fixed number of sites. An atom's listed neighbours are only its nearest, and may leave out bonds that are over about a tenth longer. A charged defect's values depend on where its electrons go, and have the Fermi level tied to the valence band's top unless they name the conduction band. Where a strain splits either edge, dipoles and slopes take its mean, while the series takes the highest valence state and the lowest conduction one. Under biaxial strain the crystal is a film on the named plane with a free face, and under uniaxial stress a bar along the named direction with free sides, both by linear elasticity. Slopes are for the printed orientation under each equivalent plane or direction. The series takes at each sign the one that lowers the energy most, as if the defect could turn. Each charge is oriented and turned by itself, so the difference of two charges' printed slopes needn't be a level's.", "notes": [], "host_crystal": {"space_group": "Fd-3m", "a_b_c_Å": {"HSE06": [5.439, 5.439, 5.439], "DD-r²SCAN": [5.438, 5.438, 5.438], "r²SCAN": [5.444, 5.444, 5.444]}, "volume_per_atom_Å3": {"HSE06": 20.11, "DD-r²SCAN": 20.1, "r²SCAN": 20.17}, "bulk_modulus_GPa": {"HSE06": 98, "DD-r²SCAN": 99, "r²SCAN": 97}, "elastic_constants_in_HSE06_GPa": {"C11": 169, "C12": 63, "C44": 81}, "band_gap_eV": {"HSE06": 1.14, "DD-r²SCAN": 1.13, "r²SCAN": 0.77}, "gap_under_pressure_meV_per_GPa": {"HSE06": -17.8, "DD-r²SCAN": -17.0, "r²SCAN": -17.7, "G₀W₀": -15.4}, "dipole_to_add_per_unit_charge_for_the_conduction_band_in_HSE06_eV": [-1.7, -1.7, -1.7, 0.0, 0.0, 0.0]}, "states": [{"charge": 1, "net_spin_μB": 4, "structure_in_HSE06": {"point_group_within_0.04_Å": "m", "in_words": "One Al has 4 Si at 2.36 to 2.51 Å and 1 Fe at 2.44 Å, and lies 0.23 Å from a site of Si, which in the perfect crystal has 4 neighbours at a mean 2.35 Å. One Fe lies between the sites, with 1 Al at 2.44 Å and 9 Si at 2.47 to 2.89 Å. The largest moments, in μB, are 3.10 on Fe.", "nearest_atoms_Å": ["Al -0.78 0.67 -0.67", "Fe 0.78 -0.67 0.67", "Si -2.09 2.06 -2.06", "Si -2.01 -0.84 0.84", "Si 2.18 0.60 2.26", "Si 2.18 -2.26 -0.60", "Si 0.80 1.93 0.83", "Si 0.80 -0.83 -1.93", "Si -0.64 -2.20 2.20", "Si 3.50 -0.80 0.80", "Si 0.75 -0.80 3.56", "Si 0.75 -3.56 0.80"]}, "Bader_charges_and_volumes_in_HSE06": "Al +1.88 e and 8.1 Å³; Fe +0.53 e and 12.7 Å³", "elastic_dipole_eV": {"HSE06": [7.1, 6.9, 6.9, -1.5, 0.8, -0.8], "DD-r²SCAN": [6.5, 6.2, 6.2, -1.8, 0.7, -0.7], "r²SCAN": [5.5, 5.4, 5.4, -1.8, 0.4, -0.4]}, "relaxation_volume_Å3": {"HSE06": 11.4, "DD-r²SCAN": 10.1, "r²SCAN": 9.0}, "relaxation_volume_with_the_Fermi_level_at_the_conduction_band_Å3": {"HSE06": 8.6, "DD-r²SCAN": 7.4, "r²SCAN": 6.2}, "slopes_of_the_formation_energy": {"meV_per_%_of_biaxial_strain": {"(0 0 1), (0 1 0)": {"HSE06": -89, "DD-r²SCAN": -81, "r²SCAN": -70}, "(1 0 0)": {"HSE06": -85, "DD-r²SCAN": -76, "r²SCAN": -68}}, "meV_per_%_of_strain_under_uniaxial_stress": {"[1 1 0], [1 0 -1]": {"HSE06": -33, "DD-r²SCAN": -30, "r²SCAN": -29}, "[1 -1 0], [1 0 1]": {"HSE06": -51, "DD-r²SCAN": -45, "r²SCAN": -36}, "[0 1 1]": {"HSE06": -23, "DD-r²SCAN": -16, "r²SCAN": -13}, "[0 1 -1]": {"HSE06": -56, "DD-r²SCAN": -55, "r²SCAN": -51}}}}, {"charge": 0, "net_spin_μB": 3, "structure_in_HSE06": {"point_group_within_0.04_Å": "m", "in_words": "One Al has 4 Si at 2.38 to 2.48 Å and 1 Fe at 2.46 Å, and lies on a site of Si, which in the perfect crystal has 4 neighbours at a mean 2.35 Å. One Fe lies between the sites, with 1 Al at 2.46 Å, 3 Si at 2.46 to 2.49 Å and 6 Si at 2.68 to 2.80 Å. The largest moments, in μB, are 2.66 on Fe.", "nearest_atoms_Å": ["Al -0.72 0.72 -0.69", "Fe 0.72 -0.72 0.69", "Si -2.08 2.08 -2.09", "Si -0.69 -2.10 2.15", "Si 2.10 0.69 2.15", "Si 0.76 2.04 0.77", "Si -2.04 -0.76 0.77", "Si 0.78 -0.78 -1.99", "Si 2.18 -2.18 -0.72", "Si 0.74 -3.43 0.71", "Si 3.43 -0.74 0.71", "Si 0.72 -0.72 3.48"]}, "Bader_charges_and_volumes_in_HSE06": "Al +1.92 e and 7.6 Å³; Fe +0.33 e and 13.0 Å³", "elastic_dipole_eV": {"HSE06": [5.7, 5.7, 5.7, -0.4, 0.4, -1.1], "DD-r²SCAN": [5.2, 5.2, 5.2, -0.5, 0.5, -1.1], "r²SCAN": [4.5, 4.5, 4.5, -0.6, 0.6, -1.1]}, "relaxation_volume_Å3": {"HSE06": 9.3, "DD-r²SCAN": 8.4, "r²SCAN": 7.5}, "slopes_of_the_formation_energy": {"meV_per_%_of_biaxial_strain": {"(0 0 1), (0 1 0), (1 0 0)": {"HSE06": -72, "DD-r²SCAN": -66, "r²SCAN": -57}}, "meV_per_%_of_strain_under_uniaxial_stress": {"[1 1 0]": {"HSE06": -22, "DD-r²SCAN": -19, "r²SCAN": -15}, "[1 -1 0]": {"HSE06": -45, "DD-r²SCAN": -43, "r²SCAN": -39}, "[1 0 -1], [0 1 1]": {"HSE06": -29, "DD-r²SCAN": -26, "r²SCAN": -20}, "[1 0 1], [0 1 -1]": {"HSE06": -38, "DD-r²SCAN": -35, "r²SCAN": -33}}}}], "levels": [{"transition": "(+1/0)", "notes": ["In r²SCAN it lies outside the gap."], "above_the_valence_band_eV": {"HSE06": 0.18, "DD-r²SCAN": 0.13, "r²SCAN": -0.01}, "growth_of_its_distance_from_the_valence_band_meV_per_GPa": {"HSE06": -13, "DD-r²SCAN": -11, "r²SCAN": -10}, "growth_of_its_distance_from_the_conduction_band_meV_per_GPa": {"HSE06": -5, "DD-r²SCAN": -6, "r²SCAN": -8}}], "agreement_of_the_methods": "Each of the defect's volumes and slopes has 3 methods. Of the 16 that aren't close to zero, they agree on every sign, and their range is a median 21% of the largest size. They agree on the order of the charges' volumes.", "series_in_HSE06": {"hydrostatic_pressure": {"volume_change_%": [-1.5, 0.0, 1.5], "pressure_GPa": [1.52, 0.0, -1.42], "band_gap_eV": [1.109, 1.136, 1.162], "charge_+1": {"change_in_formation_energy_meV": [106, 0, -103], "the_same_at_the_conduction_band_meV": [79, 0, -77], "mean_distance_from_Al_to_its_4_nearest_Si_Å": [2.452, 2.463, 2.475], "mean_distance_from_Fe_to_its_1_nearest_Al_Å": [2.439, 2.444, 2.45]}, "charge_0": {"change_in_formation_energy_meV": [87, 0, -84], "mean_distance_from_Al_to_its_4_nearest_Si_Å": [2.436, 2.448, 2.46], "mean_distance_from_Fe_to_its_1_nearest_Al_Å": [2.446, 2.455, 2.464]}, "(+1/0)_above_the_valence_band_eV": [0.158, 0.177, 0.196]}, "biaxial_strain_on_(0 0 1)_unless_another_is_named": {"strain_%": [-2.0, -1.0, 0.0, 1.0, 2.0], "stress_GPa": [-3.92, -1.9, 0.0, 1.8, 3.49], "volume_change_per_unit_strain": 1.26, "band_gap_eV": [0.89, 1.015, 1.136, 0.965, 0.799], "rise_of_the_valence_top_beyond_its_mean_slope_meV": [97, 46, 0, 86, 169], "what_spin–orbit_coupling_would_add_to_that_rise_meV": [0, 0, 0, -14, -16], "charge_+1": {"plane": ["(1 0 0)", "(1 0 0)", null, "(0 0 1)", "(0 0 1)"], "change_in_formation_energy_meV": [257, 128, 0, -5, -16], "the_same_at_the_conduction_band_meV": [11, 7, 0, -176, -353], "mean_distance_from_Al_to_its_4_nearest_Si_Å": [2.445, 2.454, 2.463, 2.474, 2.485], "mean_distance_from_Fe_to_its_1_nearest_Al_Å": [2.443, 2.443, 2.444, 2.451, 2.458]}, "charge_0": {"change_in_formation_energy_meV": [138, 70, 0, -73, -147], "mean_distance_from_Al_to_its_4_nearest_Si_Å": [2.429, 2.438, 2.448, 2.458, 2.468], "mean_distance_from_Fe_to_its_1_nearest_Al_Å": [2.444, 2.449, 2.455, 2.461, 2.466]}, "(+1/0)_above_the_valence_band_eV": [0.059, 0.119, 0.177, 0.11, 0.046]}, "uniaxial_stress_along_[1 1 0]_unless_another_is_named": {"strain_%": [-1.0, 0.0, 1.0], "stress_GPa": [-1.76, 0.0, 1.7], "volume_change_per_unit_strain": 0.59, "band_gap_eV": [1.027, 1.136, 1.048], "rise_of_the_valence_top_beyond_its_mean_slope_meV": [74, 0, 40], "what_spin–orbit_coupling_would_add_to_that_rise_meV": [-13, 0, -5], "charge_+1": {"direction": ["[0 1 1]", null, "[0 1 -1]"], "change_in_formation_energy_meV": [95, 0, -17], "the_same_at_the_conduction_band_meV": [-14, 0, -105], "mean_distance_from_Al_to_its_4_nearest_Si_Å": [2.46, 2.463, 2.469], "mean_distance_from_Fe_to_its_1_nearest_Al_Å": [2.444, 2.444, 2.444]}, "charge_0": {"direction": ["[1 1 0]", null, "[1 -1 0]"], "change_in_formation_energy_meV": [21, 0, -45], "mean_distance_from_Al_to_its_4_nearest_Si_Å": [2.444, 2.448, 2.453], "mean_distance_from_Fe_to_its_1_nearest_Al_Å": [2.458, 2.455, 2.463]}, "(+1/0)_above_the_valence_band_eV": [0.104, 0.177, 0.149]}}, "run_times": ["HSE06 relaxation and search for lower states of the perfect supercell, in the DFT code (256 atoms): 30 s on one H200.", "HSE06 relaxation and search for lower states, in the DFT code, 2 runs (257 atoms): 91 to 94 s each on one H100.", "HSE06 relaxations and searches for lower states under strain of the perfect supercell, in the DFT code, 2 runs (256 atoms): 59 to 105 s each on one H100.", "HSE06 relaxations and searches for lower states under strain of the perfect supercell, in the DFT code, 5 runs (256 atoms): 60 to 110 s each on one H200.", "HSE06 relaxations and searches for lower states under strain, in the DFT code, 2 runs (257 atoms): 607 to 633 s each on one H100.", "DD-r²SCAN relaxation and search for lower states of the perfect supercell, in the DFT code (256 atoms): 62 s on one H200.", "DD-r²SCAN relaxation and search for lower states, in the DFT code, 2 runs (257 atoms): 157 to 160 s each on one H100.", "r²SCAN relaxation and search for lower states of the perfect supercell, in the DFT code (256 atoms): 229 s on 16 vCPUs (AMD EPYC).", "r²SCAN relaxation and search for lower states, in the DFT code, 2 runs (257 atoms): 916 to 1,080 s each on 16 vCPUs (Intel Xeon)."]}